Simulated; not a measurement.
{"formula": "SrBi2ZrO6", "space_group": "R3", "property": "orbital make-up of the electronic states", "method": {"name": "r²SCAN, with Löwdin's projections of the states", "program": "our DFT code", "known_error": "In our tests on 61 crystals, our DFT code and VASP agreed within 0.05 eV on a centre and 1 point on a share nine times in ten, but another choice of orbitals often changes a share by 10 to 60% of itself, and typically moves a centre by 0.1 eV, or by 0.3 for an early metal's d and 0.7 for a metal's p."}, "notes": ["Our DFT code projects the states on free atoms' orbitals, made orthogonal by Löwdin's method, and our own script averages over energy, so counts and shares are approximate.", "A shell's centre is the mean energy of the middle 80% of its filled states, over all its element's atoms, and its marks are the means around their 10% and 90% points. Its count includes its share of the bonds, so a formally empty shell has one too.", "What a shell has below the lowest energy that is counted, as in the 2s bands of N, O and F, is left out, so its count can be short.", "Energies are from the valence-band top, and states are counted down to −12 eV, or −17 for Bi 6s. A shell may have gaps between its marks, so its centre is a mean and needn't be a level. Weight in a distant band can pull a mark far out, and the centre too.", "The shares of the highest filled and the lowest empty state are means over any states that are degenerate with them. Those within 0.3 eV can differ, since a flatter band nearby can outweigh that state.", "The rest of the states lies in shells that aren't named, such as most elements' outer s, or in no orbital, as between the atoms. Most metals' empty p shells aren't projected on, so their neighbours' counts and shares take in part of that weight.", "The empty d shell of Sr is projected on for the shares, and not for the counts.", "The d shell of Sr is wide enough to take in part of the neighbours' states, so its weight in the filled states can be too high.", "These states are calculated without spin–orbit coupling, which would split Bi 6p.", "The remaining notes are on the crystal's structure and ground state.", "With spin–orbit coupling a gap in r²SCAN is usually too narrow, so it needn't be nearer the real one than the gap without."], "caution": "The crystal's structure or ground state is in some doubt; see the notes after the results.", "structure": {"cell": {"a": 6.033, "c": 15.103}, "sites": [["Bi", "3a", 0, 0, 0], ["Bi", "3a", 0, 0, 0.4985], ["Sr", "3a", 0, 0, 0.7202], ["Zr", "3a", 0, 0, 0.2084], ["O", "9b", 0.0729, 0.4113, 0.7704], ["O", "9b", 0.0745, 0.7333, 0.264]], "relaxed_in": "r²SCAN", "starting_structure": "a guess, made by putting other elements into a known structure and scaling its cell"}, "values": {"filled_shells": {"Bi 6s": {"electrons_per_atom": 1.7, "centre_eV": -8.24, "lower_mark_eV": -9.9, "upper_mark_eV": -0.7}, "Bi 6p": {"electrons_per_atom": 1.4, "centre_eV": -3.49, "lower_mark_eV": -4.5, "upper_mark_eV": -1.6}, "Zr 4d": {"electrons_per_atom": 1.8, "centre_eV": -3.03, "lower_mark_eV": -4.5, "upper_mark_eV": -1.5}, "O 2p": {"electrons_per_atom": 5.0, "centre_eV": -2.24, "lower_mark_eV": -4.1, "upper_mark_eV": -0.7}}, "shares_within_0.3_eV_of_the_valence_band_top_percent": {"O 2p": 77, "Bi 6s": 15, "Bi 6p": 2, "Zr 4d": 2, "Sr 4d": 1, "the rest": 3}, "shares_within_0.3_eV_of_the_conduction_band_bottom_percent": {"Bi 6p": 54, "O 2p": 14, "Zr 4d": 6, "Sr 4d": 5, "Bi 6s": 1, "the rest": 20}, "shares_of_the_highest_filled_state_percent": {"O 2p": 78, "Bi 6s": 16, "Bi 6p": 2, "Zr 4d": 1, "Sr 4d": 1, "the rest": 2}, "shares_of_the_lowest_empty_state_percent": {"Bi 6p": 51, "O 2p": 16, "Sr 4d": 6, "Zr 4d": 4, "the rest": 23}}, "ground_state": {"method": "r²SCAN", "program": "our DFT code", "energy_above_hull_meV_per_atom": 92, "magnetic_order": "none"}, "notes_on_the_results": {"notes": ["The remaining notes are on the crystal's structure and ground state.", "The crystal's relaxation moved far from the starting structure.", "Without spin–orbit coupling, a wide gap in r²SCAN of an oxide of Bi is typically within about 10% of the measured edge of absorption."]}, "run_times": {"this_property": ["Our DFT code, r²SCAN single point with density of states, 2 runs (10 atoms, 5×5×5 k-mesh, 11×11×11 k-mesh for the density of states): 21 to 25 s each on 16 vCPUs (AMD EPYC).", "Of these, the runs added for the analysis of the shells (methods run: r²SCAN) used 6.7 vCPU-minutes.", "Of these, the runs added for the analysis of the band edges (methods run: r²SCAN) used 5.6 vCPU-minutes.", "A calculation may also rest on runs that weren't added for it."]}}